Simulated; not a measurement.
{"property": "how strain changes a point defect's energies", "host": "germanium", "formula": "Ge", "defect": "Al on a site of Ge paired with C on a site of Ge", "symbol": "Al_Ge–C_Ge", "method": "Plane-wave PAW DFT, in a supercell of 256 sites with one k-point away from Γ, Gaussian smearing of 0.01 eV and no symmetry, at 0 K and without vibrations, dispersion or spin–orbit coupling. Each charge starts from its own lowest site, structure and spin, which a search of many sites, rebonded shapes and random moves had found in r²SCAN and HSE06, without strain and with an older build. HSE06 relaxed the atoms to 0.005 eV/Å without strain, and to 0.01 at each strain of the series. DD-r²SCAN and r²SCAN each moved the atoms again, without strain. Each method has its own lattice and elastic constants, and its cutoff's middle is 390 eV in HSE06, 450 eV in DD-r²SCAN and 450 eV in r²SCAN. DD-r²SCAN is a dielectric-dependent global hybrid on r²SCAN, whose 5.8% of exact exchange is the inverse of r²SCAN's optical permittivity. Each relaxed cell was searched for lower electronic states. A strained one starts from the unstrained structure and magnetic order, so another form may come lower under strain. Dipoles come from the stress less the perfect supercell's, averaged over the defect's own symmetry. Charged formation energies have Kumagai and Oba's correction, with r²SCAN's static permittivity and its slope in the strain. Their dipoles take the band edge's own slope, in place of the program's estimated offset.", "known_error": "Against measurements, and as a share of their mean size, HSE06 missed the volumes of 12 dopants in Si, Ge, GaAs and diamond by 20% on average, the pressure shifts of 16 levels in Si, Ge, GaAs and InP by 19%, and the traceless dipoles of 6 defects in Si and diamond by 26%, with every clear sign right. Most of those levels' shifts are largely the band's own. No other host was checked, and so no oxide or nitride.", "definitions": "Strain and stress are positive in tension. The conventional cell's a lies along x and its b in the plane of x and y, and tensors are listed as xx, yy, zz, yz, xz and xy. The elastic dipole is minus the formation energy's slope in the strain, with the atoms' chemical potentials fixed. The relaxation volume is that energy's slope in the pressure, where 1 Å³ is 6.24 meV/GPa. It's the crystal's change of volume at a fixed number of sites. An atom's listed neighbours are only its nearest, and may leave out bonds that are over about a tenth longer. A charged defect's values depend on where its electrons go, and have the Fermi level tied to the valence band's top unless they name the conduction band. Where a strain splits either edge, dipoles and slopes take its mean, while the series takes the highest valence state and the lowest conduction one. Germanium's gap and conduction edge are taken at L, as in the real crystal, though a method can put Γ lower. Under biaxial strain the crystal is a film on the named plane with a free face, and under uniaxial stress a bar along the named direction with free sides, both by linear elasticity. Slopes are for the printed orientation under each equivalent plane or direction. The series takes at each sign the one that lowers the energy most, as if the defect could turn.", "notes": ["In this host relaxation volumes, and the slopes that follow from them, depend on the supercell's size. In r²SCAN a larger supercell changed 9 of 13 tested states' relaxation volumes in this host by 12 to 36%."], "host_crystal": {"space_group": "Fd-3m", "a_b_c_Å": {"HSE06": [5.686, 5.686, 5.686], "DD-r²SCAN": [5.667, 5.667, 5.667], "r²SCAN": [5.676, 5.676, 5.676]}, "volume_per_atom_Å3": {"HSE06": 22.98, "DD-r²SCAN": 22.75, "r²SCAN": 22.86}, "bulk_modulus_GPa": {"HSE06": 72, "DD-r²SCAN": 74, "r²SCAN": 72}, "elastic_constants_in_HSE06_GPa": {"C11": 128, "C12": 44, "C44": 68}, "band_gap_eV": {"HSE06": 0.74, "DD-r²SCAN": 0.67, "r²SCAN": 0.43}, "gap_under_pressure_meV_per_GPa": {"HSE06": 50.6, "DD-r²SCAN": 48.3, "r²SCAN": 46.5}, "dipole_to_add_per_unit_charge_for_the_conduction_band_in_HSE06_eV": [3.7, 3.7, 3.7, 0.0, 0.0, 0.0]}, "states": [{"charge": -1, "net_spin_μB": 0, "structure_in_HSE06": {"point_group_within_0.04_Å": "3m", "in_words": "One Al has 1 C at 2.07 Å and 3 Ge at 2.52 Å, and lies 0.46 Å from a site of Ge, which in the perfect crystal has 4 neighbours at a mean 2.46 Å. One C has 1 Al at 2.07 Å and 3 Ge at 2.08 Å, and lies on a site of Ge, which in the perfect crystal has 4 neighbours at a mean 2.46 Å. The host's other largest moves are Ge by 0.36 Å, Ge by 0.36 Å and Ge by 0.36 Å.", "nearest_atoms_Å": ["Al 0.60 0.60 0.60", "C -0.60 -0.60 -0.60", "Ge -1.78 -1.78 0.63", "Ge 0.63 -1.78 -1.78", "Ge -1.78 0.63 -1.78", "Ge 2.19 2.19 -0.54", "Ge 2.19 -0.54 2.19", "Ge -0.54 2.19 2.19"]}, "Bader_charges_and_volumes_in_HSE06": "Al +2.00 e and 7.9 Å³; C -1.65 e and 18.1 Å³", "elastic_dipole_eV": {"HSE06": [-12.2, -12.2, -12.2, 0.0, 0.0, 0.0], "DD-r²SCAN": [-12.0, -12.0, -12.0, 0.0, 0.0, 0.0], "r²SCAN": [-11.8, -11.8, -11.8, 0.0, 0.0, 0.0]}, "relaxation_volume_Å3": {"HSE06": -27.1, "DD-r²SCAN": -26.0, "r²SCAN": -26.3}, "relaxation_volume_with_the_Fermi_level_at_the_conduction_band_Å3": {"HSE06": -35.2, "DD-r²SCAN": -33.7, "r²SCAN": -33.8}, "slopes_of_the_formation_energy": {"meV_per_%_of_biaxial_strain": {"(0 0 1), (0 1 0), (1 0 0)": {"HSE06": 159, "DD-r²SCAN": 156, "r²SCAN": 153}}, "meV_per_%_of_strain_under_uniaxial_stress": {"[1 1 0], [1 -1 0], [1 0 -1], [0 1 1], [1 0 1], [0 1 -1]": {"HSE06": 78, "DD-r²SCAN": 76, "r²SCAN": 75}}}}], "agreement_of_the_methods": "Each of the defect's volumes and slopes has 3 methods. Of the 4 that aren't close to zero, they agree on every sign, and their range is a median 4% of the largest size.", "series_in_HSE06": {"hydrostatic_pressure": {"volume_change_%": [-1.5, 0.0, 1.5], "pressure_GPa": [1.13, 0.0, -1.04], "band_gap_eV": [0.796, 0.74, 0.686], "charge_-1": {"change_in_formation_energy_meV": [-188, 0, 179], "mean_distance_from_Al_to_its_1_nearest_C_Å": [2.061, 2.071, 2.08], "mean_distance_from_C_to_its_1_nearest_Al_Å": [2.061, 2.071, 2.08]}}, "biaxial_strain_on_(0 0 1)_unless_another_is_named": {"strain_%": [-2.0, -1.0, 0.0, 1.0, 2.0], "stress_GPa": [-3.05, -1.47, 0.0, 1.36, 2.62], "volume_change_per_unit_strain": 1.3, "band_gap_eV": [0.715, 0.735, 0.74, 0.598, 0.45], "rise_of_the_valence_top_beyond_its_mean_slope_meV": [101, 48, 0, 91, 179], "what_spin–orbit_coupling_would_add_to_that_rise_meV": [1, 0, 0, -35, -54], "charge_-1": {"change_in_formation_energy_meV": [-439, -213, 0, 64, 123], "mean_distance_from_Al_to_its_1_nearest_C_Å": [2.054, 2.063, 2.071, 2.078, 2.087], "mean_distance_from_C_to_its_1_nearest_Al_Å": [2.054, 2.063, 2.071, 2.078, 2.087]}}, "uniaxial_stress_along_[1 1 0]_unless_another_is_named": {"strain_%": [-1.0, 0.0, 1.0], "stress_GPa": [-1.42, 0.0, 1.35], "volume_change_per_unit_strain": 0.64, "band_gap_eV": [0.639, 0.74, 0.616], "rise_of_the_valence_top_beyond_its_mean_slope_meV": [68, 0, 44], "what_spin–orbit_coupling_would_add_to_that_rise_meV": [-27, 0, -12], "charge_-1": {"direction": ["[1 -1 0]", null, "[1 1 0]"], "change_in_formation_energy_meV": [-149, 0, 32], "mean_distance_from_Al_to_its_1_nearest_C_Å": [2.071, 2.071, 2.079], "mean_distance_from_C_to_its_1_nearest_Al_Å": [2.071, 2.071, 2.079]}}}, "run_times": ["HSE06 relaxation and search for lower states of the perfect supercell, in the DFT code (256 atoms): 84 s on one H200.", "HSE06 relaxation and search for lower states, in the DFT code (256 atoms): 90 s on one H100.", "HSE06 relaxations and searches for lower states under strain of the perfect supercell, in the DFT code, 4 runs (256 atoms): 146 to 266 s each on one H200.", "HSE06 relaxations and searches for lower states under strain, in the DFT code (256 atoms): 688 s on one H100.", "DD-r²SCAN relaxation and search for lower states of the perfect supercell, in the DFT code (256 atoms): 108 s on one H200.", "DD-r²SCAN relaxation and search for lower states, in the DFT code (256 atoms): 106 s on one H100.", "r²SCAN relaxation and search for lower states of the perfect supercell, in the DFT code (256 atoms): 252 s on 32 vCPUs (AMD EPYC).", "r²SCAN relaxation and search for lower states, in the DFT code (256 atoms): 536 s on 32 vCPUs (AMD EPYC 9755)."]}